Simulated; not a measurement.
{"formula": "FrCuPaS3", "space_group": "Cmcm", "property": "magnetic ordering temperature, exchange couplings and magnons", "method": {"name": "r²SCAN linear response, with a classical Monte Carlo", "program": "The DFT code and UppASD 6.0.2", "known_error": "Our tests had too few crystals with such spins to give its error."}, "notes": ["The spins are turned slightly, with all the electrons free to relax, and the energy is mapped on E = −Σ J e·e over pairs of unit vectors, so a positive J favours parallel spins.", "The response is on a k-mesh of 48 points, with 252 empty bands and a smearing of 0.05 eV.", "The Curie–Weiss temperature is much rougher than an ordering temperature, and can have the wrong sign where couplings compete.", "With the same couplings, quantum spins S would have mean-field and Curie–Weiss temperatures (S + 1)/S times as large as these classical ones.", "The remaining notes are on the crystal's structure and ground state.", "Nearly all the compounds of Fr from which the hull is built are copies of like elements' compounds, so a missing competing phase is likelier than usual.", "Few compounds of Pa have been made, so a missing competing phase is likelier than usual.", "A partly filled 5f shell has several states in r²SCAN, and a calculation can end in one that is up to 0.1 eV per atom above the lowest, with another gap and another ranking of the magnetic orders.", "r²SCAN puts the filled 5f levels of protactinium too high and the empty ones too low, so the real gap may be much wider than r²SCAN's.", "With spin–orbit coupling a gap in r²SCAN+rVV10 is usually too narrow, so it needn't be nearer the real one than the gap without.", "r²SCAN+rVV10 can choose the wrong magnetic order, or give one to a crystal that really has none."], "caution": "Some of these results are doubtful; see the notes after them.", "structure": {"cell": {"a": 4.044, "b": 15.476, "c": 10.437}, "sites": [["Fr", "4c", 0, 0.2604, 0.25], ["Cu", "4c", 0, 0.5346, 0.25], ["Pa", "4a", 0, 0, 0], ["S", "4c", 0, 0.9497, 0.25], ["S", "8f", 0, 0.3871, 0.5614]], "relaxed_in": "r²SCAN+rVV10", "starting_structure": "a guess, made by putting other elements into another crystal's structure, with its cell estimated from like compounds, by learned potentials and a fit to DFT's volumes"}, "values": {"neel_temperature_K": null}, "ground_state": {"method": "r²SCAN+rVV10", "program": "dft", "energy_above_hull_meV_per_atom": 0, "magnetic_order": "antiferromagnetic"}, "notes_on_the_results": {"notes": ["Because of the f moments of Pa, none of the figures below is given as a value.", "In this calculation it is an insulator. Its spins are Pa 1.01 μB, with what they induce around them. Spin–orbit coupling is left out, and the functional describes the f moments of Pa badly, so what follows may be far from the truth.", "The chief couplings in meV, each with the first atom's number of such neighbours and how their spins lie: Pa–Pa −0.87 (2 at 4.04 Å, opposed), −0.80 (2 at 5.22 Å, opposed), +0.18 (4 at 6.60 Å, parallel), −0.12 (2 at 8.09 Å, parallel), −0.04 (4 at 9.63 Å, opposed).", "All of one atom's couplings add up to: Pa +3.90 meV. In such a sum each counts as positive where it favours this order. The model fades them out between 7 and 14 Å, and each sum is of the faded ones, though the chief couplings are given whole. In the model, parallel spins lie 3.4 meV per spin above this order, with the structure held.", "In the model this order is stable against every small turn, so no spiral, canting or other order lies lower.", "In a classical Monte Carlo (UppASD) it orders at 6.5 K, against 15 K in mean field. In one direction its order has next to no stiffness, since its layers or chains are hardly coupled or since couplings cancel, and a lone layer or chain of such spins never quite orders. So the Monte Carlo's figure is only an estimate: the temperature at which the order spreads across the finite sample that was simulated, or across one of its layers. Whether and where the real crystal orders would depend on its anisotropy and on quantum fluctuations, which are left out. The Curie–Weiss temperature is −11 K for these classical spins.", "Magnons, by UppASD's linear spin-wave theory without anisotropy: their band is 9.8 meV wide, and long waves travel at 4.4 km/s in the fastest direction. The long waves' speed in the slowest direction couldn't be settled.", "In our tests this response put near neighbours' couplings up to about 4 meV too far in favour of the order that it started from. With couplings as weak as these, that can decide whether the order is stable, and raise its temperature and its magnons' energies and speeds.", "The remaining notes are on the crystal's structure and ground state.", "The ground state's moments on protactinium are the spins alone, without the orbital moments that spin–orbit coupling brings. The real moments on protactinium, and their order, may be quite different, or they may vanish.", "The ground state's band edges weren't searched for again with spin–orbit coupling, so its gap with that may be too wide."]}, "run_times": {"this_property": ["r²SCAN single point (24 atoms, 24 k-points, spin-polarised, light settings): 48 s on 16 vCPUs (Intel Xeon).", "r²SCAN single point with exchange couplings (24 atoms, 48 k-points, spin-polarised): 16 min on 32 vCPUs (Intel Xeon).", "UppASD, classical Heisenberg Monte Carlo temperature scan with the model's ground state and spin waves (4 spins and 148 couplings per cell, supercells of some thousands of spins): 26 s on 16 vCPUs (AMD EPYC).", "Together these used 8.9 vCPU-hours."]}}